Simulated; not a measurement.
{"reaction": "Ir(acac)(CO)2 + OH → Ir(CH3C(O)CHC(CH2)O)(CO)2 + H2O", "what": "Abstraction in the gas: OH takes H from C.", "abbreviations": {"acac": "acetylacetonate, C5H7O2"}, "about": "One reaction of two uncharged molecules in the gas. The first is a precursor for atomic layer or chemical vapour deposition, a fragment of one or the product of its earlier exchanges, and the other a co-reactant, etchant, by-product or radical that it may meet. Such reactions run where doses overlap, and are only analogues of those on a surface. The reaction was listed by rule, so the same pair may react faster in another way, and its molecules may never have been made. Each is taken as a monomer, though some, such as BH3 and many of Al's, dimerise. Formulas show which atoms are joined, and no multiple bonds.", "method": {"program": "PySCF 2.15.1, in Gaussian basis sets with density fitting. Elements beyond Kr have scalar-relativistic core potentials, and lighter ones no relativity.", "search": "The learned potential OrbMol-v2 searched each molecule's shapes, conformers and spins. It sought the path from random guesses with the bonds half made, and by drawing the free molecules together, and followed each saddle down on both sides. Isomers of one complex are taken to interconvert freely.", "structures": "The lowest few forms of each molecule and the lowest path's saddles were relaxed in ωB97X-D3(BJ), in def2-TZVP with def2-SVP on C and H. So were that path's intermediates, and the reactants' complex and the deepest one where the potential binds them by over 34 kJ/mol, in one whole spin. That functional also gave the harmonic vibrations (by finite differences), the dipoles, the Mayer bond orders and the Hirshfeld charges, whose free atoms are spherical, spin-restricted Hartree–Fock ones.", "energies": "Single points on those structures in def2-TZVPD, with no counterpoise correction. ωB97M-V is the main method, and each molecule has the spin that is lowest in it. Open shells are unrestricted, and so is a singlet saddle, pair's complex or molecule with a partly filled d shell, where ωB97X-D3(BJ) finds that lower. Those states were tested for stability only in that functional, from which the others start. The d⁰ molecules of Cr, Ru and Os were tested too, unless a doubt says otherwise, but are taken as open shells only where all four functionals prefer that by 8 kJ/mol or more, since exact exchange favours it. Other singlet molecules are restricted and untested. r²SCAN has no exact exchange, and usually puts barriers too low. Spin–orbit coupling is left out, but for the levels of free O, OH and halogen atoms, which are from separate first-order PBE0 runs in our DFT code.", "thermal_terms": "Ideal gases at 1 bar, of rigid rotors with unscaled harmonic vibrations, each in one conformer. The entropy of modes under about 100 cm⁻¹ is damped by Grimme's formula. All the methods share these terms.", "rates": "Transition-state theory from the free reactants over each saddle, with Eckart's tunnelling. That is in series with their meeting, as hard spheres 5 Å across, and with the products' parting, by detailed balance with such a meeting (or for a single product, with its falling apart at kT/h). They're forward rates, in the limit of high pressure, with any complex in a steady state. An error of 10 kJ/mol changes one eightfold at 300 °C. The shared entropies' error can be tenfold too, and isn't in the spread."}, "known_errors": ["Against measurements on small molecules, ωB97M-V missed three of our five marks. Its reaction enthalpies are off by 7 kJ/mol on average (8%) in 27 cases with no transition metal, which passed, and by 20 (24%) in 14 with one, which missed. Its 16 rates of abstraction are off threefold on average, which passed. Its 12 other rates are off twentyfold, and their changes between like cases by 106%, which missed. The worst are its only two of transition metals: Ti(NMe2)4 with NH3 is ten million times too slow, for no known reason, and Fe(CO)4 with H2, which changes spin, 20,000 times too fast. Its 20 activation energies are off by 7 kJ/mol (42%), which missed. In that order CCSD(T), which lacks that Ti case, is off by 6%, 16%, elevenfold, eightfold and 21%. Four more cases have no calculated rate. Nearly all the rates are of silanes and germanes, and none is of Mo, W, Ru, Rh or Ir, nor of an exchange between centres, a silylation, an addition to an oxo or a transfer of O.", "In 47 random cases with a rate, most of them small, a separate search from other random starts gave one over ten times higher in 1 (2%), by 300,000 times, and over ten times lower in 2.", "DFT refines only the potential's lowest saddle for a stage, unless that fails. "], "molecules": {"Ir(acac)(CO)2": {"spin": "singlet", "reacting_bonds": ["C–H 1.10 Å, order 0.95"], "charges_e": ["Ir +0.09", "C -0.11"], "dipole_D": 4.24, "symmetry_number": 2}, "OH": {"spin": "doublet", "dipole_D": 1.75, "symmetry_number": 1}, "Ir(CH3C(O)CHC(CH2)O)(CO)2": {"spin": "doublet", "charges_e": ["Ir +0.09"], "dipole_D": 4.62, "symmetry_number": 1}, "H2O": {"spin": "singlet", "reacting_bonds": ["O–H 0.96 Å, order 1.00"], "dipole_D": 2.05, "symmetry_number": 2}}, "reaction_enthalpy_at_298_K_kJ_mol": {"ωB97M-V": -94.6, "PW6B95-D3(BJ)": -99.8, "PBE0-D3(BJ)": -99.4, "r²SCAN-D4": -107.8, "range": "13.2 kJ/mol, 13% of their mean size", "signs": "agree"}, "of_which_zero_point_kJ_mol": -1.2, "reaction_entropy_at_298_K_J_mol_K": 7.4, "ωB97M-V_reaction_free_energy_at_1_bar_kJ_mol": {"100 °C": -97.6, "200 °C": -98.8, "300 °C": -100.0, "400 °C": -101.4}, "paths": [{"whole_spin": "doublet", "tries": 224, "path": "The lowest found. A lower one may exist.", "stages": [{"saddle_between": "the reactants' complex and the products' complex, by descents on the potential, whose saddle is like this one", "imaginary_mode_cm-1": "1190i", "enthalpy_over_the_free_reactants_at_298_K_kJ_mol": {"ωB97M-V": 0.3, "PW6B95-D3(BJ)": -10.0, "PBE0-D3(BJ)": -15.2, "r²SCAN-D4": -28.4, "range": "28.7 kJ/mol, 213% of their mean size", "signs": "too near zero to tell"}, "of_which_zero_point_kJ_mol": -5.9, "entropy_at_298_K_J_mol_K": -130.3, "parting": ["C–H 1.22 Å, order 0.67"], "forming": ["O–H 1.31 Å, order 0.38"], "other_bonds_between_the_two": ["C–O 2.50 Å, order 0.13"], "charge_on_the_first_reactants_atoms_e": 0.09, "spin_on_them": 0.37, "structure_Å": "Ir 0.00 0.00 0.00; C -0.02 -2.76 3.35; H 0.88 -2.37 3.84; H -0.04 -3.85 3.45; H -0.89 -2.33 3.87; C -0.03 -2.31 1.91; O -0.01 -1.05 1.75; C -0.05 -3.26 0.88; H -0.07 -4.31 1.16; C -0.05 -2.96 -0.49; C -0.06 -4.06 -1.49; H 1.00 -3.96 -2.08; H -0.81 -3.90 -2.28; H -0.08 -5.07 -1.08; O -0.03 -1.78 -1.00; C 0.00 0.92 -1.60; O 0.00 1.48 -2.60; C 0.03 1.60 0.93; O 0.05 2.58 1.52; O 2.06 -3.48 -2.69; H 1.82 -2.53 -2.61"}], "lowest_complexes_found": [{"what": "the reactants' complex", "enthalpy_over_the_free_reactants_at_298_K_kJ_mol": {"ωB97M-V": -103.7, "PW6B95-D3(BJ)": -97.0, "PBE0-D3(BJ)": -98.9, "r²SCAN-D4": -118.5, "range": "21.5 kJ/mol, 21% of their mean size", "signs": "agree"}, "entropy_at_298_K_J_mol_K": -131.5, "parting": ["C–H 1.10 Å, order 0.95"], "forming": ["O–H 4.20 Å, order 0.00"], "other_bonds_between_the_two": ["Ir–O 2.10 Å, order 0.71"], "charge_on_the_first_reactants_atoms_e": 0.28, "spin_on_them": 0.73}]}], "rates": {"°C": [100, 200, 300, 400], "log10_rate_constant_cm3_per_molecule_and_s": {"ωB97M-V": [-13.1, -13.0, -12.9, -12.8], "PW6B95-D3(BJ)": [-11.9, -12.0, -12.1, -12.1], "PBE0-D3(BJ)": [-11.1, -11.4, -11.6, -11.7], "r²SCAN-D4": [-9.6, -10.0, -10.4, -10.7], "range": [3.5, 3.0, 2.5, 2.1]}, "ωB97M-V_log10_chance_per_collision": [-3.9, -3.8, -3.8, -3.7], "ωB97M-V_limited_at_300_°C_by": "a saddle", "ωB97M-V_tunnelling_factor_at_the_highest_saddle": [1.5, 1.3, 1.2, 1.1]}, "run_times": ["search over shapes, conformers and spins, with the learned potential OrbMol-v2, 4 runs (2 to 19 atoms): 9 to 111 s each on 4 vCPUs (AMD EPYC, Intel Xeon).", "ωB97X-D3(BJ) relaxations and vibrations, and single points in four functionals, in PySCF (19 atoms): 1,615 s on 16 vCPUs (AMD EPYC).", "ωB97X-D3(BJ) relaxations and vibrations, and single points in four functionals, in PySCF, 2 runs (2 to 3 atoms): 7 to 18 s each on 4 vCPUs (AMD EPYC).", "ωB97X-D3(BJ) relaxations and vibrations, and single points in four functionals, in PySCF (18 atoms): 3,833 s on 8 vCPUs (AMD EPYC).", "search for a reaction's path, with the learned potential OrbMol-v2, 2 runs (21 atoms): 756 to 1,005 s each on 16 vCPUs (AMD EPYC).", "ωB97X-D3(BJ) saddle search and vibrations, and single points in four functionals, in PySCF (21 atoms): 2,676 s on 16 vCPUs (AMD EPYC).", "ωB97X-D3(BJ) relaxation of a complex, its vibrations, and single points in four functionals, in PySCF (21 atoms): 3,066 s on 16 vCPUs (AMD EPYC)."]}